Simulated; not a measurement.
{"material": "Fm-3m LaS(100) on I-42d AgAlS₂(101)", "family": "metals on semiconductors and insulators", "design": {"substrate": "AgAlS2", "film": "LaS", "fit": 1}, "method": "One abrupt interface between two stoichiometric slabs in vacuum, at 0 K, with the film strained to the substrate. Indices are on the axes of each space group's standard setting. Each crystal was relaxed beforehand in r²SCAN+rVV10 in VASP. The learned potential PET-MAD ranked its faces and endings, and with D3 chose the arrangement, and but for magnetic metals and some other magnets set the film's thinning and inner displacements and each slab's far face, which DFT holds as they are. r²SCAN+rVV10 in our DFT code (PAW, 480 eV, dipole correction) relaxed up to 6 Å on each side of the interface, and the same atoms of each slab alone, for up to three pairs of endings. The values are those of the pair with the highest work of separation less the cost of its two cuts, which is the potential's less what the bare slabs gain in DFT. Band edges are those of the unstrained bulk crystals in HSE06, plus any spin–orbit shift from r²SCAN in VASP, lined up by the atoms' potentials in each slab's middle, and followed to the interface along any field there.", "check_against_measurements": {"summary": "The barriers were compared with published measurements on 249 pairs, whatever face was measured and with a pair's two barriers related by its measured gap, and were 0.45 eV off for electrons and 0.53 for holes (root mean square), with the largest misses on wide gaps. Their differences between two substrates under one metal beat predicting none, though for electrons only narrowly without the gaps of over 5 eV, but those between two metals on one substrate didn't: they were 0.44 eV off against 0.38, though 70% of those measured at 0.2 eV or more had the right sign. The works were compared with those of 62 pairs, mostly from liquid drops on ceramics or glass and then raised by 28% (the median by which the solid metals' calculated surface energies exceed their liquids' measured surface tensions), and were 0.76 J/m² too high on average, most of all on nitrides, SiC and diamond, and their differences were worse than predicting none (1.04 against 0.54 J/m²). The dipole is unchecked. Where two metals' barriers were calculated to differ by 0.65 eV or more, the measured difference was typically a third of that, so a ranking of metals is the calculation's, and may not hold in real contacts. The 25 electron barriers that were calculated at 0.6 eV or less, with 1.5 eV or more for holes, were 0.5 eV too low on average. About a fifth of the library was added after this comparison: most of its magnets, ordered alloys and semimetals, every crystal of over 24 atoms, and those with Pr, Nd or a noble gas. Eleven electron barriers with those metals, seven of them Cr's, were then 0.77 eV off, or 0.43 without Cr on BN, which was 2.2 eV too low. Three more were stopped unfinished.", "properties": {"electron barrier": {"bar": "missed, with an error in a change of substrate of 0.63 eV, against a bar of 0.40 and 1.31 for predicting no change", "least_change_taken_as_resolved": "0.65 eV"}, "hole barrier": {"bar": "missed, with an error in a change of substrate of 0.80 eV, against a bar of 0.40 and 1.71 for predicting no change", "least_change_taken_as_resolved": "0.8 eV"}}, "failed": {"a barrier's change between two metals on one substrate": "an error of 0.44 eV, against a bar of 0.40 and 0.38 for predicting no change", "work of separation": "an error in a change of 1.04 J/m², against a bar of 0.45 and 0.54 for predicting no change"}}, "warnings": ["Nothing tests how far the two crystals would react in time, or whether this interface could be grown. Other faces, endings or oxygen contents can give very different values."], "caution": "Some of these results are doubtful; see the notes after them.", "substrate": {"formula": "AgAlS2", "space_group": "I-42d", "lattice_lengths_A": [5.707, 5.707, 10.278], "face": "(101)", "cells_in_the_ending": 1, "outer_planes_before_relaxing": "Ag, S at 0.6 Å, Ag at 1.2 Å, S at 2.1 Å", "on_the_relaxed_bare_face": "each element's outermost atom lies at a depth of 0.0 Å for S, 0.4 Å for Ag and 2.0 Å for Al", "hse06_gap_eV": 3.19, "r2scan_rvv10_gap_without_spin_orbit_coupling_eV": 2.51, "spin_orbit_coupling_included": true, "bare_ionisation_energy_eV": 6.63, "bare_electron_affinity_eV": 3.44}, "film": {"formula": "LaS", "space_group": "Fm-3m", "lattice_lengths_A": [5.866, 5.866, 5.866], "face": "(100)", "cells_in_the_ending": 1, "outer_planes_before_relaxing": "LaS, LaS at 2.9 Å", "on_the_relaxed_bare_face": "each element's outermost atom lies at a depth of 0.0 Å for S and 0.3 Å for La", "note": "The lattice lengths are the unstrained crystal's, and the bare levels the strained film's.", "bare_work_function_eV": 2.0}, "fit": "4 cells of LaS(100) on 2 of AgAlS₂(101), with [001] along [010], in 67.1 Å² and 96 atoms; the film is strained by +0.2% and −2.7% in the plane and +0.6% along its normal", "values": {"electron_barrier_eV": 1.24, "hole_barrier_eV": 1.95, "work_of_separation_J_per_m2": 1.19, "shortest_distance_across_A": 2.73, "interface_dipole_eV": -2.68}, "standard_errors": {}, "definitions": {"electron_barrier_eV": "The substrate's conduction edge less the Fermi level.", "hole_barrier_eV": "The Fermi level less the substrate's valence edge.", "work_of_separation_J_per_m2": "The energy to part the interface into two relaxed slabs, with the film still strained.", "shortest_distance_across_A": "The shortest distance between an atom of the substrate and one of the film.", "interface_dipole_eV": "How far joining raises the film's levels against the substrate's, from where a common vacuum level puts them."}, "search": ["the learned potential PET-MAD, with D3's dispersion, relaxed 32 placings of 2 pairs of endings, and has a work of separation of 1.12 J/m² for this one", "AgAlS₂ ends, before relaxing and in one cell of its face, in Ag, S at 0.6 Å, Ag at 1.2 Å, S at 2.1 Å", "LaS ends, before relaxing and in one cell of its face, in LaS, LaS at 2.9 Å"], "other_endings": ["in the same DFT with AgAlS₂ ending in S, Al at 0.4 Å, S at 1.0 Å, Al at 1.7 Å, which ranks 0.05 J/m² behind: electron barrier 1.22 eV, hole barrier 1.98 eV, dipole −3.00 eV and work of separation 1.14 J/m², with a bare ionisation energy of 6.98 eV for AgAlS₂ and La–S nearest across (its joined cell's furthest atom, of La, moved 0.91 Å)"], "bonding": "shortest distance across 2.73 Å (S–Ag, the film's atom first); contacts within 1.17 times their covalent radii and 0.7 Å of both atoms' shortest: S–Ag 3.0 per nm² at 2.73–2.80 Å, La–S 7.5 per nm² at 2.86–3.39 Å, La–Ag 10.4 per nm² at 3.12–3.56 Å", "structure": {"cell_A": [[5.708, 0.0, 0.0], [0.0, 11.756, 0.0], [0.0, 0.0, 43.2]], "symbols": "S Al S Al S Ag S Ag S Al S Al S Ag S Ag S Al S Al S Ag S Ag S Al S Al S Ag S Ag S Al S Al S Ag S Ag S Al S Al S Ag S Ag S Al S Al S Ag S Ag S Al S Al S Ag S Ag La S La S La S La S La S La S La S La S La S La S La S La S La S La S La S La S", "substrate_atoms": 64, "positions_from_the_learned_potential_A": [[4.21, 0.35, 6.54], [3.22, 1.97, 7.56], [4.09, 3.97, 7.35], [2.83, 5.67, 8.1], [1.32, 1.6, 8.62], [5.57, 3.59, 9.36], [1.69, 5.25, 10.02], [2.86, 1.19, 10.6], [4.28, 3.14, 11.49], [2.85, 4.83, 11.9], [1.18, 0.77, 12.52], [0.0, 2.58, 13.14], [1.43, 4.28, 13.55], [2.85, 0.34, 14.39], [4.53, 2.15, 15.02], [2.85, 3.97, 15.64], [1.43, 0.03, 16.48], [0.0, 1.72, 16.89], [1.18, 3.54, 17.51], [0.0, 5.35, 18.13], [4.28, 1.17, 18.54], [2.85, 3.11, 19.38], [4.53, 4.92, 20.01], [0.05, 0.89, 20.58], [1.38, 2.87, 21.43], [5.68, 4.57, 21.9], [4.01, 0.54, 22.37], [2.79, 2.3, 23.06], [4.19, 4.03, 23.55], [5.69, 10.96, 24.65], [1.61, 1.91, 24.96], [0.46, 4.25, 25.13], [1.36, 6.23, 6.54], [0.36, 7.85, 7.56], [1.23, 9.85, 7.35], [5.68, 11.55, 8.1], [4.17, 7.48, 8.62], [2.72, 9.46, 9.36], [4.54, 11.13, 10.02], [0.01, 7.07, 10.6], [1.43, 9.01, 11.49], [0.0, 10.71, 11.9], [4.03, 6.64, 12.52], [2.85, 8.46, 13.14], [4.28, 10.15, 13.55], [0.0, 6.21, 14.39], [1.68, 8.03, 15.02], [5.71, 9.85, 15.64], [4.28, 5.91, 16.48], [2.85, 7.6, 16.89], [4.03, 9.42, 17.51], [2.85, 11.23, 18.13], [1.43, 7.05, 18.54], [0.0, 8.99, 19.38], [1.68, 10.8, 20.01], [2.94, 6.83, 20.6], [4.38, 8.76, 21.49], [2.9, 10.42, 21.88], [1.23, 6.35, 22.42], [0.04, 8.11, 23.16], [1.72, 9.6, 23.67], [2.53, 5.9, 24.73], [4.56, 7.57, 24.98], [3.5, 0.36, 25.29], [3.06, 0.6, 36.4], [0.21, 0.6, 36.66], [0.21, 0.6, 33.59], [3.06, 0.6, 33.58], [3.06, 0.6, 30.73], [0.2, 0.6, 30.55], [0.22, 0.63, 27.46], [3.04, 0.61, 27.94], [3.06, 6.48, 36.4], [0.21, 6.48, 36.66], [0.21, 6.48, 33.59], [3.06, 6.48, 33.58], [3.07, 6.49, 30.68], [0.22, 6.49, 30.52], [0.25, 6.51, 27.34], [3.1, 6.51, 27.83], [0.21, 3.54, 36.4], [3.06, 3.54, 36.66], [3.06, 3.54, 33.59], [0.21, 3.54, 33.58], [0.18, 3.55, 30.68], [3.02, 3.55, 30.52], [2.93, 3.56, 27.12], [0.06, 3.54, 27.79], [0.21, 9.42, 36.4], [3.06, 9.42, 36.66], [3.06, 9.42, 33.59], [0.21, 9.42, 33.58], [0.24, 9.42, 30.64], [3.1, 9.42, 30.58], [3.24, 9.39, 26.74], [0.36, 9.43, 27.72]], "relaxed_positions_A": [[4.21, 0.35, 6.54], [3.22, 1.97, 7.56], [4.09, 3.97, 7.35], [2.83, 5.67, 8.1], [1.32, 1.6, 8.62], [5.57, 3.59, 9.36], [1.69, 5.25, 10.02], [2.86, 1.19, 10.6], [4.28, 3.14, 11.49], [2.85, 4.83, 11.9], [1.18, 0.77, 12.52], [0.0, 2.58, 13.14], [1.43, 4.28, 13.55], [2.85, 0.34, 14.39], [4.53, 2.15, 15.02], [2.85, 3.97, 15.64], [1.43, 0.03, 16.48], [0.0, 1.72, 16.89], [1.18, 3.54, 17.51], [0.0, 5.35, 18.13], [4.28, 1.17, 18.54], [2.85, 3.11, 19.38], [4.53, 4.92, 20.01], [0.05, 0.89, 20.6], [1.38, 2.87, 21.44], [5.68, 4.57, 21.9], [4.0, 0.53, 22.4], [2.78, 2.31, 23.08], [4.19, 4.03, 23.56], [5.76, 11.07, 24.59], [1.61, 1.9, 24.99], [0.46, 4.29, 25.14], [1.36, 6.23, 6.54], [0.36, 7.85, 7.56], [1.23, 9.85, 7.35], [5.68, 11.55, 8.1], [4.17, 7.48, 8.62], [2.72, 9.46, 9.36], [4.54, 11.13, 10.02], [0.01, 7.07, 10.6], [1.43, 9.01, 11.49], [0.0, 10.71, 11.9], [4.03, 6.64, 12.52], [2.85, 8.46, 13.14], [4.28, 10.15, 13.55], [0.0, 6.21, 14.39], [1.68, 8.03, 15.02], [5.71, 9.85, 15.64], [4.28, 5.91, 16.48], [2.85, 7.6, 16.89], [4.03, 9.42, 17.51], [2.85, 11.23, 18.13], [1.43, 7.05, 18.54], [0.0, 8.99, 19.38], [1.68, 10.8, 20.01], [2.96, 6.84, 20.61], [4.38, 8.76, 21.51], [2.89, 10.41, 21.89], [1.23, 6.35, 22.43], [0.05, 8.1, 23.18], [1.74, 9.58, 23.71], [2.55, 5.89, 24.76], [4.57, 7.56, 25.0], [3.54, 0.35, 25.27], [3.06, 0.61, 36.39], [0.2, 0.61, 36.65], [0.21, 0.61, 33.58], [3.06, 0.6, 33.58], [3.07, 0.6, 30.74], [0.21, 0.61, 30.53], [0.23, 0.63, 27.45], [3.06, 0.57, 27.95], [3.06, 6.48, 36.39], [0.2, 6.48, 36.65], [0.21, 6.48, 33.58], [3.06, 6.48, 33.58], [3.06, 6.49, 30.71], [0.21, 6.49, 30.51], [0.22, 6.51, 27.37], [3.08, 6.55, 27.87], [0.2, 3.54, 36.39], [3.06, 3.54, 36.65], [3.06, 3.54, 33.58], [0.2, 3.54, 33.58], [0.18, 3.55, 30.7], [3.03, 3.55, 30.46], [2.92, 3.56, 27.17], [0.07, 3.54, 27.81], [0.2, 9.42, 36.39], [3.06, 9.42, 36.65], [3.06, 9.42, 33.58], [0.2, 9.42, 33.58], [0.24, 9.42, 30.67], [3.09, 9.42, 30.56], [3.23, 9.39, 26.75], [0.34, 9.44, 27.74]], "largest_force_eV_per_A": 0.038}, "notes_on_the_results": {"known_limit": "Against measurements of liquid metals on crystals with a gap, this method's works of separation did worse than predicting no change. They are those of ideal, clean faces, and can be many times the measured ones, above all on diamond, SiC and nitrides. Our DFT code often warns that a k-mesh, which is shifted off Γ, lacks the crystal's symmetry. For 107 bulk crystals with that warning, the HSE06 gaps were within 0.1 eV of VASP's. Its effect on the slabs is untested. ", "warnings": ["The joined cell has rearranged, moving an atom of Ag in AgAlS₂ by 2.7 Å, and another search could end elsewhere."]}, "run_times": ["structure search with the learned potential PET-MAD and D3 (96 atoms): 288 s on 16 vCPUs (AMD EPYC).", "r²SCAN+rVV10 potentials and edges of a bulk crystal in our DFT code (8 atoms): 5 s on 16 vCPUs (AMD EPYC).", "HSE06 band edges of a bulk crystal in our DFT code (8 atoms): 9 s on 16 vCPUs (AMD EPYC).", "r²SCAN+rVV10 relaxation of a slab in our DFT code, 5 runs (32 to 96 atoms): 28 to 179 s each on 16 vCPUs (AMD EPYC, Intel Xeon).", "r²SCAN+rVV10 single point of a slab in our DFT code, 5 runs (32 to 96 atoms): 32 to 152 s each on 16 vCPUs (AMD EPYC, Intel Xeon)."]}